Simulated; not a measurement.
{"formula": "RaSr2In6O12", "space_group": "P-6", "property": "orbital make-up of the electronic states", "method": {"name": "r²SCAN, with Löwdin's projections of the states", "program": "our DFT code", "known_error": "In our tests on 61 crystals, our DFT code and VASP agreed within 0.05 eV on a centre and 1 point on a share nine times in ten, but another choice of orbitals often changes a share by 10 to 60% of itself, and typically moves a centre by 0.1 eV, or by 0.3 for an early metal's d and 0.7 for a metal's p."}, "notes": ["Our DFT code projects the states on free atoms' orbitals, made orthogonal by Löwdin's method, and our own script averages over energy, so counts and shares are approximate.", "A shell's centre is the mean energy of the middle 80% of its filled states, over all its element's atoms, and its marks are the means around their 10% and 90% points. Its count includes its share of the bonds, so a formally empty shell has one too.", "What a shell has below the lowest energy that is counted, as in the 2s bands of N, O and F, is left out, so its count can be short.", "Energies are from the valence-band top, and states are counted down to −12 eV, or −17 for In 5s. A shell may have gaps between its marks, so its centre is a mean and needn't be a level. Weight in a distant band can pull a mark far out, and the centre too.", "The shares of the highest filled and the lowest empty state are means over any states that are degenerate with them. Those within 0.3 eV can differ, since a flatter band nearby can outweigh that state.", "The empty d shells of Ra and Sr are projected on for the shares, and not for the counts.", "The d shells of Ra and Sr are wide enough to take in part of the neighbours' states, so their weight in the filled states can be too high.", "These states are calculated without spin–orbit coupling, which would split In 5p.", "The remaining notes are on the crystal's structure and ground state.", "Nearly all the compounds of Ra from which the hull is built are copies of like elements' compounds, so a missing competing phase is likelier than usual.", "The gap in r²SCAN is typically 20 to 30% too narrow, by our tests."], "caution": "Some of these results are doubtful; see the notes after them.", "values": {"filled_shells": {"In 5s": {"electrons_per_atom": 0.6, "centre_eV": -4.24, "lower_mark_eV": -4.8, "upper_mark_eV": -3.0}, "In 5p": {"electrons_per_atom": 0.8, "centre_eV": -2.4, "lower_mark_eV": -4.0, "upper_mark_eV": -1.2}, "O 2p": {"electrons_per_atom": 5.0, "centre_eV": -1.46, "lower_mark_eV": -3.8, "upper_mark_eV": -0.2}}, "shares_within_0.3_eV_of_the_valence_band_top_percent": {"O 2p": 93, "Sr 4d": 1, "the rest": 4}, "shares_within_0.3_eV_of_the_conduction_band_bottom_percent": {"In 5s": 32, "O 2p": 12, "In 5p": 3, "the rest": 53}, "shares_of_the_highest_filled_state_percent": {"O 2p": 94, "Sr 4d": 1, "the rest": 5}, "shares_of_the_lowest_empty_state_percent": {"In 5s": 33, "O 2p": 7, "In 5p": 2, "the rest": 57}}, "structure": {"cell": {"a": 10.038, "c": 3.32}, "sites": [["Ra", "1a", 0, 0, 0], ["Sr", "1c", "1/3", "2/3", 0], ["Sr", "1f", "2/3", "1/3", 0.5], ["In", "3j", 0.0022, 0.3524, 0], ["In", "3k", 0.3509, 0.3498, 0.5], ["O", "3j", 0.1171, 0.8007, 0], ["O", "3j", 0.5226, 0.3971, 0], ["O", "3k", 0.1214, 0.5203, 0.5], ["O", "3k", 0.2914, 0.1057, 0.5]], "relaxed_in": "r²SCAN", "starting_structure": "a guess, made by putting other elements into another crystal's structure, with its cell estimated from like compounds, by learned potentials and a fit to DFT's volumes"}, "ground_state": {"method": "r²SCAN", "program": "our DFT code", "energy_above_hull_meV_per_atom": 19, "magnetic_order": "none"}, "notes_on_the_results": {"notes": ["The rest of the states lies in shells that aren't named, such as most elements' outer s, or in no orbital, as between the atoms. At the conduction-band bottom it is so large that the named shells are a poor description. Most metals' empty p shells aren't projected on, so their neighbours' counts and shares take in part of that weight."]}, "run_times": {"this_property": ["Our DFT code, r²SCAN single point with density of states, 2 runs (21 atoms, 72 k-points, 833-point k-mesh for the density of states): 63 to 94 s each on 16 vCPUs (Intel Xeon).", "Of these, the runs added for the analysis of the shells (methods run: r²SCAN) used 25 vCPU-minutes.", "Of these, the runs added for the analysis of the band edges (methods run: r²SCAN) used 17 vCPU-minutes.", "A calculation may also rest on runs that weren't added for it."]}}